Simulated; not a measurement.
{"formula": "Hf4VN4", "space_group": "I4/m", "property": "Bader charges", "method": {"name": "r²SCAN, with Bader's analysis of the density", "program": "our DFT code", "known_error": "In our tests on over 100 crystals, our DFT code's and VASP's mean charges of an element differed by 0.01 e in the median, and by about 0.3 e at most, in perchlorates, where our DFT code's match a calculation with all the electrons."}, "notes": ["A Bader charge is not an oxidation state: in a salt it's usually smaller, and in an alloy it also counts how the atoms share the space.", "Our own script averages the atoms' charges, and gives any maximum of the density on a bond between two like atoms of a non-metal or metalloid to those atoms.", "Electrons between the atoms, as in an electride, count as an atom's unless the density has a maximum there.", "The values leave out spin–orbit coupling.", "The remaining notes are on the crystal's structure and ground state.", "A non-collinear magnetic order, of which none was calculated, may be lower.", "r²SCAN can give a metal moments that are too large, or that the real one lacks, and can choose the wrong order."], "structure": {"cell": {"a": 6.986, "c": 4.528}, "sites": [["Hf", "8h", 0.1977, 0.3941, 0], ["V", "2a", 0, 0, 0], ["N", "8h", 0.0981, 0.7003, 0]], "relaxed_in": "r²SCAN", "starting_structure": "a guess, made by putting other elements into a known structure and scaling its cell"}, "values": {"mean_charges_e": {"Hf": 1.81, "V": 0.67, "N": -1.98}, "mean_basin_volumes_Å3": {"Hf": 12.5, "V": 13.8, "N": 11.7}}, "ground_state": {"method": "r²SCAN", "program": "our DFT code", "energy_above_hull_meV_per_atom": 114, "magnetic_order": "ferromagnetic"}, "run_times": {"this_property": ["Our DFT code, r²SCAN single point with Bader charges (9 atoms, 864 k-points, spin-polarised): 37 s on 16 vCPUs (AMD EPYC)."]}}